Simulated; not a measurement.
{"formula": "SrSnSe3", "space_group": "Pnma", "property": "effective masses", "method": {"name": "r²SCAN+rVV10 without spin–orbit coupling or phonons, as the bare bands' conductivity masses, averaged over each edge's carriers at 300 K", "program": "The DFT code and BoltzTraP2 26.3.1"}, "notes": ["A carrier's mass is the harmonic mean over directions.", "The distance to the next band is the least at one k-point, among the states within 0.1 eV of the edge.", "Coordinates of k are in the reciprocal axes of the conventional cell."], "caution": "Some of these results are doubtful; see the notes after them.", "values": {"electron_mass_mₑ": 0.5, "electron_masses_by_direction_mₑ": {"along b": 0.27, "along c": 0.81, "along a": 1.0}, "electron_density_of_states_mass_mₑ": 0.91, "effective_density_of_conduction_states_at_300_K_per_cm3": 2.2e+19, "conduction_bottom_at": "near k = (0.21, 0, 0)", "distance_to_the_next_conduction_band_eV": 0.0, "hole_mass_mₑ": 0.75, "hole_masses_by_direction_mₑ": {"along b": 0.44, "along a": 0.67, "along c": 4.6}, "hole_density_of_states_mass_mₑ": 1.7, "effective_density_of_valence_states_at_300_K_per_cm3": 5.6e+19, "valence_top_at": "near k = (0, 0.2, 0.02)", "distance_to_the_next_valence_band_eV": 0.0}, "structure": {"cell": {"a": 8.562, "b": 4.06, "c": 14.845}, "sites": [["Sr", "4c", 0.0824, 0.25, 0.1768], ["Sn", "4c", 0.3275, 0.25, 0.9397], ["Se", "4c", 0.1958, 0.25, 0.7816], ["Se", "4c", 0.3545, 0.25, 0.503], ["Se", "4c", 0.4697, 0.25, 0.1075]], "relaxed_in": "r²SCAN+rVV10", "starting_structure": "a guess, made by putting other elements into another crystal's structure, and relaxing or resizing it with learned potentials"}, "ground_state": {"method": "r²SCAN+rVV10", "program": "dft", "energy_above_hull_meV_per_atom": 2, "magnetic_order": "none"}, "notes_on_the_results": {"notes": ["The gap of these bands, 0.37 eV, is well under HSE06's with spin–orbit coupling, 0.67, so a light band's mass is probably too light.", "The remaining notes are on the crystal's structure and ground state.", "In r²SCAN+rVV10, a gap as narrow as this crystal's is often half the real one, or less."], "on_the_method": {"known_error": "These bands' gap is far from HSE06's, which our tests don't cover, and a light band's mass can then be off by a factor of two or more."}}, "run_times": {"this_property": ["r²SCAN+rVV10 single point with band energies, 6 runs (20 atoms, 48 k-points): from 19 s (bands at 32 k-points) to 63 s (bands at 320 k-points) on 16 vCPUs (AMD EPYC), summing to 4.5 min.", "r²SCAN+rVV10 single point with band energies (20 atoms, 48 k-points, bands at 2 k-points): 33 s on 4 vCPUs (AMD EPYC).", "BoltzTraP2, band interpolation and Boltzmann transport (20 atoms, 7 bands, 670 irreducible k-points): 10 s on 4 vCPUs (AMD EPYC).", "Together these used 75 vCPU-minutes."]}}